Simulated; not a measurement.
{"formula": "Zr4VRu5", "space_group": "P4/mmm", "property": "altermagnetism and spin splitting", "method": {"name": "r²SCAN", "program": "dft", "known_error": "Its classing of a given order agreed with a second analysis for all 137 antiferromagnets in our tests, so it is as sure as the calculated order and structure."}, "notes": ["In the calculated order, spins are opposed in half of the V–V pairs at 3.22 Å and in all at 4.56 Å. The real crystal's pattern can be another.", "The remaining notes are on the crystal's structure and ground state.", "r²SCAN can give a metal moments that are too large, or that the real one lacks, and can choose the wrong order."], "structure": {"cell": {"a": 3.223, "c": 15.943}, "sites": [["Zr", "2g", 0, 0, 0.1906], ["Zr", "2g", 0, 0, 0.3969], ["V", "1a", 0, 0, 0], ["Ru", "1d", 0.5, 0.5, 0.5], ["Ru", "2h", 0.5, 0.5, 0.0888], ["Ru", "2h", 0.5, 0.5, 0.2943]], "relaxed_in": "r²SCAN", "starting_structure": "a guess, made by putting other elements into a known structure and scaling its cell"}, "values": {"is_altermagnet": false, "largest_spin_moment_within_a_sphere_μB": 1.12}, "ground_state": {"method": "r²SCAN", "program": "dft", "energy_above_hull_meV_per_atom": 53, "magnetic_order": "antiferromagnetic"}, "notes_on_the_results": {"notes": ["It isn't an altermagnet, since a translation takes one spin's atoms to the other's, which makes the two spins' bands the same at every k-point. None of the orders that were searched is one."]}}